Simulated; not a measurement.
{"formula": "BaF3", "space_group": "P2_1/m", "property": "magnetic ground state among collinear orders", "method": {"name": "r²SCAN", "program": "dft", "known_error": "On insulators without a U in our tests, it told rightly whether a magnet has a net moment or is an antiferromagnet in 124 of 135, missed measured ordered moments by 0.4 μB on average, and gave an order to 9 of 22 that really have none. Its competing phases and elements may have used any of our builds. Put on one zero, their energies agreed within 0.13 meV per atom in nine of ten, but about one magnetic run in fifty ended in another state."}, "notes": ["The moments are spins alone, and a site's is that within a sphere whose radius is about 0.4 of its atom's shortest bond.", "A label such as F1 counts that element's sites, in the structure's order.", "Where the moments lie on non-metals, the gap in r²SCAN can be far narrower than a hybrid functional's."], "caution": "Some of these results are doubtful; see the notes after them.", "structure": {"cell": {"a": 4.268, "b": 4.587, "c": 6.332, "beta": 95.57}, "sites": [["Ba", "2e", 0.2436, 0.25, 0.2671], ["F", "2e", 0.299, 0.25, 0.7881], ["F", "2e", 0.707, 0.25, 0.9693], ["F", "2e", 0.7734, 0.25, 0.5063]], "relaxed_in": "r²SCAN", "starting_structure": "a guess, made by putting other elements into another crystal's structure, and relaxing or resizing it with learned potentials"}, "values": {"magnetic_order": "ferromagnetic", "kind_of_order_is_decided_in_this_method": false, "net_moment_μB_per_formula_unit": 1.0, "magnetisation_T": 0.19, "site_moments_μB": {"F1": 0.56, "F2": 0.38, "F3": 0.04}, "list_of_orders": [{"order": "spins opposed in half of the F1–F2 pairs at 2.76 Å, none at 2.87 Å, half of the F1–F1 pairs at 4.77 Å and all of the F1–F2 pairs at 5.54 Å", "energy_meV_per_magnetic_atom": -0.5}, {"order": "spins opposed in all of the F1–F2 pairs at 2.76 Å, none at 2.87 Å, none of the F1–F1 pairs at 4.77 Å and all of the F1–F2 pairs at 5.54 Å", "energy_meV_per_magnetic_atom": -0.1}, {"order": "spins opposed in none of the F1–F2 pairs at 2.76 Å, none at 2.87 Å, all of the F1–F1 pairs at 4.77 Å and all of the F1–F2 pairs at 5.54 Å", "energy_meV_per_magnetic_atom": -0.1}, {"order": "parallel spins", "energy_meV_per_magnetic_atom": 0}]}, "ground_state": {"method": "r²SCAN", "program": "dft", "energy_above_hull_meV_per_atom": 6}, "notes_on_the_results": {"notes": ["By their coarse meshes of k-points, the list's energies can be several meV off.", "The lowest orders that were compared lie within 1 meV per magnetic atom of each other, so in this method the crystal would order only below about 10 K, if at all, unless other pairs of spins couple more strongly.", "The crystal's relaxation moved far from the starting structure.", "The magnetic order is undecided, since the lowest states are too close to rank with confidence. One of them has opposed spins and no net moment, and the values are for another.", "This is the lowest state found from 31 collinear starts. The list's distances and energies, per magnetic atom, are from rougher runs with fewer k-points, on the structure relaxed from parallel spins. With the full k-points, and relaxed only where that promised a gain, the best other state lies within 0.1 meV per magnetic atom of it. The gap depends on the order: in r²SCAN and on the same k-points, another state, with opposed spins and no net moment, has a gap that is 0.11 eV wider. The list leaves out further states, from 0.0 up. The atoms that count as magnetic here are 2/3 of the F."]}}